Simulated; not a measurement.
{"material": "I4/mmm SrO₂(001) on F-43m BP(110)", "family": "junctions of semiconductors and insulators", "design": {"substrate": "BP", "film": "SrO2", "fit": 1}, "method": "One abrupt interface between two stoichiometric slabs in vacuum, at 0 K, with the film strained to the substrate. Indices are on the axes of each space group's standard setting. Each crystal was relaxed beforehand in r²SCAN+rVV10 in VASP. The learned potential PET-MAD ranked its faces and endings, and with D3 chose the arrangement, and but for magnetic metals and some other magnets set the film's thinning and inner displacements and each slab's far face, which DFT holds as they are. r²SCAN+rVV10 in our DFT code (PAW, 480 eV, dipole correction) relaxed up to 6 Å on each side of the interface, and the same atoms of each slab alone, for up to three pairs of endings. The values are those of the pair with the highest work of separation less the cost of its two cuts, which is the potential's less what the bare slabs gain in DFT. Band edges are those of the unstrained bulk crystals in HSE06, plus any spin–orbit shift from r²SCAN in VASP, lined up by the atoms' potentials in each slab's middle, and followed to the interface along any field there.", "check_against_measurements": {"summary": "The valence offsets were compared with published measurements on 103 pairs, whatever face was measured, and the conduction offsets on 40, many of them derived from measured gaps. They were 0.91 and 0.93 eV off (root mean square). Half of the valence offsets were within 0.38 eV, but 19 missed by over 1 eV, and the worst by 3.9 eV. Sorted afterwards, those with a face that is said to be made neutral by a partly filled plane, or with a warning of a field, did no better than predicting no change, and those with a gap of over 6 eV were about 1.2 eV off. The work and the dipole are unchecked. About a fifth of the library was added after this comparison: most of its magnets, ordered alloys and semimetals, every crystal of over 24 atoms, and those with Pr, Nd or a noble gas.", "properties": {"valence offset": {"bar": "missed, with a mean error in a change of 0.92 eV, against a bar of 0.35 and 1.76 for predicting no change", "least_change_taken_as_resolved": "0.95 eV"}, "conduction offset": {"bar": "missed, with a mean error in a change of 0.70 eV, against a bar of 0.35 and 1.42 for predicting no change", "least_change_taken_as_resolved": "0.95 eV"}}}, "known_limit": "Our DFT code often warns that a k-mesh, which is shifted off Γ, lacks the crystal's symmetry. For 107 bulk crystals with that warning, the HSE06 gaps were within 0.1 eV of VASP's. Its effect on the slabs is untested.", "warnings": ["Nothing tests how far the two crystals would react in time, or whether this interface could be grown. Other faces, endings or oxygen contents can give very different values."], "caution": "Some of these results are doubtful; see the notes after them.", "substrate": {"formula": "BP", "space_group": "F-43m", "lattice_lengths_A": [4.527, 4.527, 4.527], "face": "(110)", "cells_in_the_ending": 1, "outer_planes_before_relaxing": "BP, BP at 1.6 Å", "on_the_relaxed_bare_face": "each element's outermost atom lies at a depth of 0.0 Å for P and 0.5 Å for B", "hse06_gap_eV": 1.95, "r2scan_rvv10_gap_without_spin_orbit_coupling_eV": 1.38, "spin_orbit_coupling_included": false, "bare_ionisation_energy_eV": 6.09, "bare_electron_affinity_eV": 4.14}, "film": {"formula": "SrO2", "space_group": "I4/mmm", "lattice_lengths_A": [3.532, 3.532, 6.64], "face": "(001)", "cells_in_the_ending": 1, "outer_planes_before_relaxing": "O, Sr at 0.7 Å, O at 1.5 Å", "on_the_relaxed_bare_face": "each element's outermost atom lies at a depth of 0.0 Å for O and 0.8 Å for Sr", "note": "The lattice lengths are the unstrained crystal's, and the bare levels the strained film's.", "hse06_gap_eV": 4.7, "r2scan_rvv10_gap_without_spin_orbit_coupling_eV": 3.46, "spin_orbit_coupling_included": true, "bare_ionisation_energy_eV": 5.94, "bare_electron_affinity_eV": 1.24}, "fit": "6 cells of SrO₂(001) on 5 of BP(110), with [120] along [1-11], in 72.5 Å² and 248 atoms; the film is strained by +1.3% and −4.5% in the plane and +1.2% along its normal", "values": {"valence_offset_eV": 0.03, "conduction_offset_eV": 2.78, "work_of_separation_J_per_m2": 1.11, "shortest_distance_across_A": 1.31, "interface_dipole_eV": -0.12, "alignment": "between types I and II, as the two valence edges are nearly level"}, "standard_errors": {}, "definitions": {"valence_offset_eV": "The film's valence edge less the substrate's.", "conduction_offset_eV": "The film's conduction edge less the substrate's.", "work_of_separation_J_per_m2": "The energy to part the interface into two relaxed slabs, with the film still strained.", "shortest_distance_across_A": "The shortest distance between an atom of the substrate and one of the film.", "interface_dipole_eV": "How far joining raises the film's levels against the substrate's, from where a common vacuum level puts them."}, "search": ["the learned potential PET-MAD, with D3's dispersion, relaxed 32 placings, and has a work of separation of 1.25 J/m² for this one", "BP ends, before relaxing and in one cell of its face, in BP, BP at 1.6 Å", "SrO₂ ends, before relaxing and in one cell of its face, in O, Sr at 0.7 Å, O at 1.5 Å"], "other_endings": [], "bonding": "shortest distance across 1.31 Å (O–B, the film's atom first); contacts within 1.17 times their covalent radii and 0.7 Å of both atoms' shortest: O–B 1.4 per nm² at 1.31 Å, O–P 1.4 per nm² at 1.52 Å, Sr–P 1.4 per nm² at 3.40 Å", "structure": {"cell_A": [[-6.402, 4.527, 0.0], [-3.201, -9.054, 0.0], [0.0, 0.0, 56.0]], "symbols": "B P B P B P B P B P B P B P B P B P B P B P B P B P B P B P B P B P B P B P B P B P B P B P B P B P B P B P B P B P B P B P B P B P B P B P B P B P B P B P B P B P B P B P B P B P B P B P B P B P B P B P B P B P B P B P B P B P B P B P B P B P B P B P B P B P B P B P B P B P B P O Sr O O Sr O O Sr O O Sr O O Sr O O Sr O O Sr O O Sr O O Sr O O Sr O O Sr O O Sr O O Sr O O Sr O O Sr O O Sr O O Sr O O Sr O O Sr O O Sr O O Sr O O Sr O O Sr O O Sr O O Sr O O Sr O O Sr O O Sr O O Sr O O Sr O O Sr O O Sr O O Sr O O Sr O O Sr O O Sr O", "substrate_atoms": 140, "positions_from_the_learned_potential_A": [[-4.8, -2.5, 7.54], [-6.4, -3.44, 7.07], [-6.4, -4.52, 8.79], [-4.8, -1.1, 8.81], [-4.8, -2.26, 10.42], [-6.4, -3.4, 10.41], [-6.4, -4.53, 12.02], [-4.8, -1.13, 12.02], [-4.8, -2.26, 13.62], [-6.4, -3.4, 13.62], [-6.4, -4.53, 15.22], [-4.8, -1.13, 15.22], [-4.8, -2.26, 16.82], [-6.4, -3.4, 16.82], [-6.4, -4.53, 18.42], [-4.8, -1.13, 18.42], [-4.8, -2.26, 20.02], [-6.4, -3.4, 20.02], [-6.4, -4.53, 21.62], [-4.8, -1.13, 21.62], [-4.8, -2.26, 23.21], [-6.4, -3.39, 23.21], [-6.41, -4.53, 24.8], [-4.8, -1.13, 24.81], [-4.82, -2.26, 26.41], [-6.41, -3.36, 26.4], [-6.43, -4.74, 27.68], [-4.83, -1.18, 28.1], [-4.8, 2.03, 7.54], [-6.4, 1.09, 7.07], [-6.4, 0.0, 8.79], [-8.0, -5.63, 8.81], [-4.8, 2.26, 10.42], [-6.4, 1.13, 10.41], [-6.4, 0.0, 12.02], [-4.8, 3.4, 12.02], [-4.8, 2.26, 13.62], [-6.4, 1.13, 13.62], [-6.4, 0.0, 15.22], [-8.0, -5.66, 15.22], [-4.8, 2.26, 16.82], [-6.4, 1.13, 16.82], [-6.4, 0.0, 18.42], [-4.8, 3.4, 18.42], [-4.8, 2.26, 20.02], [-6.4, 1.13, 20.02], [-6.4, 0.0, 21.62], [-8.0, -5.66, 21.62], [-4.8, 2.26, 23.21], [-6.4, 1.14, 23.21], [-6.41, 0.0, 24.81], [-4.8, 3.39, 24.81], [-4.79, 2.25, 26.4], [-6.4, 1.17, 26.42], [-6.4, -0.21, 27.69], [-4.77, 3.35, 27.99], [-1.6, -2.5, 7.54], [-3.2, -3.44, 7.07], [-3.2, -4.52, 8.79], [-1.6, -1.1, 8.81], [-1.6, -2.26, 10.42], [-3.2, -3.4, 10.41], [-3.2, -4.53, 12.02], [-1.6, -1.13, 12.02], [-1.6, -2.26, 13.62], [-3.2, -3.4, 13.62], [-3.2, -4.53, 15.22], [-1.6, -1.13, 15.22], [-1.6, -2.26, 16.82], [-3.2, -3.4, 16.82], [-3.2, -4.53, 18.42], [-1.6, -1.13, 18.42], [-1.6, -2.26, 20.02], [-3.2, -3.4, 20.02], [-3.2, -4.53, 21.62], [-1.6, -1.13, 21.62], [-1.6, -2.26, 23.22], [-3.2, -3.39, 23.21], [-3.2, -4.53, 24.81], [-1.6, -1.14, 24.83], [-1.6, -2.24, 26.46], [-3.21, -3.36, 26.42], [-3.18, -4.73, 27.72], [-1.61, -1.16, 28.11], [-4.8, -7.02, 7.54], [-3.2, 1.09, 7.07], [-3.2, 0.0, 8.79], [-4.8, -5.63, 8.81], [-4.8, -6.79, 10.42], [-3.2, 1.13, 10.41], [-3.2, 0.0, 12.02], [-4.8, -5.66, 12.02], [-4.8, -6.79, 13.62], [-3.2, 1.13, 13.62], [-3.2, 0.0, 15.22], [-4.8, -5.66, 15.22], [-4.8, -6.79, 16.82], [-3.2, 1.13, 16.82], [-3.2, 0.0, 18.42], [-4.8, -5.66, 18.42], [-4.8, -6.79, 20.02], [-3.2, 1.13, 20.02], [-3.2, 0.0, 21.62], [-4.8, -5.66, 21.62], [-4.8, -6.79, 23.22], [-3.2, 1.13, 23.22], [-3.19, -0.0, 24.81], [-4.8, -5.66, 24.82], [-4.79, -6.81, 26.42], [-3.2, 1.14, 26.42], [-3.21, -0.25, 27.73], [-4.83, -5.66, 28.07], [-8.0, -2.5, 7.54], [-3.2, -7.97, 7.07], [-3.2, -9.05, 8.79], [-8.0, -1.1, 8.81], [-8.0, -2.26, 10.42], [-3.2, -7.93, 10.41], [0.0, 0.0, 12.02], [-8.0, -1.13, 12.02], [-8.0, -2.26, 13.62], [-3.2, -7.92, 13.62], [0.0, 0.0, 15.22], [-8.0, -1.13, 15.22], [-8.0, -2.26, 16.82], [-3.2, -7.92, 16.82], [0.0, 0.0, 18.42], [-8.0, -1.13, 18.42], [-8.0, -2.26, 20.02], [-3.2, -7.92, 20.02], [0.0, 0.0, 21.62], [-8.0, -1.13, 21.62], [-8.01, -2.26, 23.22], [-3.2, -7.93, 23.23], [-0.0, -0.0, 24.85], [-8.01, -1.14, 24.82], [-8.03, -2.27, 26.43], [-3.2, -7.94, 26.46], [-9.54, -4.45, 28.25], [-8.01, -1.14, 28.09], [-4.75, -3.31, 48.93], [-2.35, -4.07, 48.13], [-4.75, -3.31, 47.42], [-2.36, -4.06, 45.55], [-6.36, -0.29, 44.79], [-2.35, -4.06, 44.05], [-6.35, -0.29, 42.2], [-2.35, -4.06, 41.45], [-6.35, -0.29, 40.69], [-2.35, -4.06, 38.84], [-6.35, -0.29, 38.09], [-2.35, -4.06, 37.33], [-6.35, -0.29, 35.48], [-2.36, -4.08, 34.72], [-6.36, -0.28, 34.0], [-2.33, -4.09, 32.08], [-6.34, -0.3, 31.4], [-2.35, -4.11, 30.59], [-3.15, 1.21, 48.93], [-0.75, 0.46, 48.13], [-3.15, 1.21, 47.42], [-0.76, 0.47, 45.55], [-7.96, -4.81, 44.79], [-0.75, 0.46, 44.05], [-7.95, -4.82, 42.2], [-0.75, 0.47, 41.45], [-7.95, -4.82, 40.69], [-0.75, 0.47, 38.84], [-7.95, -4.82, 38.09], [-0.75, 0.46, 37.33], [-7.95, -4.82, 35.48], [-0.77, 0.48, 34.52], [-7.98, -4.81, 34.0], [-0.81, 0.44, 32.03], [-8.0, -4.79, 31.44], [-2.96, -8.31, 29.36], [-7.96, -4.82, 48.93], [-5.55, -5.58, 48.13], [-7.95, -4.82, 47.42], [-5.56, -5.56, 45.55], [-3.15, -6.32, 44.79], [-5.55, -5.57, 44.05], [-3.15, -6.33, 42.2], [-5.55, -5.57, 41.45], [-3.15, -6.33, 40.69], [-5.55, -5.57, 38.84], [-3.15, -6.32, 38.09], [-5.55, -5.57, 37.33], [-3.15, -6.33, 35.48], [-5.55, -5.57, 34.51], [-3.11, -6.3, 33.98], [-5.6, -5.51, 32.01], [-3.18, -6.47, 31.24], [-4.93, -6.44, 29.37], [-3.15, -6.33, 48.93], [-7.15, -2.56, 48.13], [-3.15, -6.33, 47.42], [-7.16, -2.55, 45.55], [-4.76, -3.3, 44.79], [-7.15, -2.55, 44.05], [-4.75, -3.31, 42.2], [-7.15, -2.55, 41.45], [-4.75, -3.31, 40.69], [-7.15, -2.55, 38.84], [-4.75, -3.31, 38.09], [-7.15, -2.55, 37.33], [-4.75, -3.31, 35.48], [-7.16, -2.56, 34.72], [-4.73, -3.26, 34.0], [-7.15, -2.53, 32.14], [-4.71, -3.37, 31.46], [-6.98, -2.59, 30.67], [-6.35, -0.3, 48.93], [-3.95, -1.05, 48.13], [-6.35, -0.3, 47.42], [-3.96, -1.04, 45.55], [-1.55, -1.8, 44.79], [-3.95, -1.04, 44.05], [-1.55, -1.8, 42.2], [-3.95, -1.04, 41.45], [-1.55, -1.8, 40.69], [-3.95, -1.04, 38.84], [-1.55, -1.8, 38.09], [-3.95, -1.04, 37.33], [-1.55, -1.8, 35.48], [-3.95, -1.03, 34.73], [-1.57, -1.84, 34.0], [-3.98, -1.02, 32.17], [-1.54, -1.76, 31.42], [-3.88, -1.0, 30.69], [-1.55, -1.81, 48.93], [-5.55, 1.97, 48.13], [-1.55, -1.81, 47.42], [-5.56, 1.98, 45.55], [-3.15, 1.22, 44.79], [-5.55, 1.97, 44.05], [-3.15, 1.22, 42.2], [-5.55, 1.97, 41.45], [-3.15, 1.22, 40.69], [-5.55, 1.97, 38.84], [-3.15, 1.22, 38.09], [-5.55, 1.97, 37.33], [-3.15, 1.22, 35.48], [-5.56, 1.99, 34.74], [-3.23, 1.21, 34.0], [-5.55, 1.94, 32.13], [-3.08, 1.32, 31.42], [-5.56, 1.98, 30.64]], "relaxed_positions_A": [[-4.8, -2.5, 7.54], [-6.4, -3.44, 7.07], [-6.4, -4.52, 8.79], [-4.8, -1.1, 8.81], [-4.8, -2.26, 10.42], [-6.4, -3.4, 10.41], [-6.4, -4.53, 12.02], [-4.8, -1.13, 12.02], [-4.8, -2.26, 13.62], [-6.4, -3.4, 13.62], [-6.4, -4.53, 15.22], [-4.8, -1.13, 15.22], [-4.8, -2.26, 16.82], [-6.4, -3.4, 16.82], [-6.4, -4.53, 18.42], [-4.8, -1.13, 18.42], [-4.8, -2.26, 20.02], [-6.4, -3.4, 20.02], [-6.4, -4.53, 21.62], [-4.8, -1.13, 21.62], [-4.8, -2.26, 23.22], [-6.4, -3.39, 23.21], [-6.41, -4.54, 24.8], [-4.8, -1.13, 24.82], [-4.81, -2.28, 26.41], [-6.41, -3.38, 26.41], [-6.43, -4.77, 27.69], [-4.83, -1.22, 28.12], [-4.8, 2.03, 7.54], [-6.4, 1.09, 7.07], [-6.4, 0.0, 8.79], [-8.0, -5.63, 8.81], [-4.8, 2.26, 10.42], [-6.4, 1.13, 10.41], [-6.4, 0.0, 12.02], [-4.8, 3.4, 12.02], [-4.8, 2.26, 13.62], [-6.4, 1.13, 13.62], [-6.4, 0.0, 15.22], [-8.0, -5.66, 15.22], [-4.8, 2.26, 16.82], [-6.4, 1.13, 16.82], [-6.4, 0.0, 18.42], [-4.8, 3.4, 18.42], [-4.8, 2.26, 20.02], [-6.4, 1.13, 20.02], [-6.4, 0.0, 21.62], [-8.0, -5.66, 21.62], [-4.8, 2.26, 23.22], [-6.41, 1.13, 23.22], [-6.41, -0.01, 24.83], [-4.8, 3.39, 24.82], [-4.78, 2.26, 26.42], [-6.4, 1.18, 26.44], [-6.4, -0.24, 27.68], [-4.76, 3.29, 28.1], [-1.6, -2.5, 7.54], [-3.2, -3.44, 7.07], [-3.2, -4.52, 8.79], [-1.6, -1.1, 8.81], [-1.6, -2.26, 10.42], [-3.2, -3.4, 10.41], [-3.2, -4.53, 12.02], [-1.6, -1.13, 12.02], [-1.6, -2.26, 13.62], [-3.2, -3.4, 13.62], [-3.2, -4.53, 15.22], [-1.6, -1.13, 15.22], [-1.6, -2.26, 16.82], [-3.2, -3.4, 16.82], [-3.2, -4.53, 18.42], [-1.6, -1.13, 18.42], [-1.6, -2.26, 20.02], [-3.2, -3.4, 20.02], [-3.2, -4.53, 21.62], [-1.6, -1.13, 21.62], [-1.6, -2.26, 23.22], [-3.2, -3.39, 23.22], [-3.2, -4.53, 24.81], [-1.6, -1.14, 24.83], [-1.6, -2.24, 26.46], [-3.2, -3.38, 26.43], [-3.18, -4.75, 27.75], [-1.61, -1.12, 28.11], [-4.8, -7.02, 7.54], [-3.2, 1.09, 7.07], [-3.2, 0.0, 8.79], [-4.8, -5.63, 8.81], [-4.8, -6.79, 10.42], [-3.2, 1.13, 10.41], [-3.2, 0.0, 12.02], [-4.8, -5.66, 12.02], [-4.8, -6.79, 13.62], [-3.2, 1.13, 13.62], [-3.2, 0.0, 15.22], [-4.8, -5.66, 15.22], [-4.8, -6.79, 16.82], [-3.2, 1.13, 16.82], [-3.2, 0.0, 18.42], [-4.8, -5.66, 18.42], [-4.8, -6.79, 20.02], [-3.2, 1.13, 20.02], [-3.2, 0.0, 21.62], [-4.8, -5.66, 21.62], [-4.8, -6.79, 23.22], [-3.2, 1.13, 23.22], [-3.19, -0.01, 24.81], [-4.8, -5.66, 24.82], [-4.78, -6.8, 26.41], [-3.2, 1.15, 26.42], [-3.22, -0.26, 27.71], [-4.82, -5.69, 28.09], [-8.0, -2.5, 7.54], [-3.2, -7.97, 7.07], [-3.2, -9.05, 8.79], [-8.0, -1.1, 8.81], [-8.0, -2.26, 10.42], [-3.2, -7.93, 10.41], [0.0, 0.0, 12.02], [-8.0, -1.13, 12.02], [-8.0, -2.26, 13.62], [-3.2, -7.92, 13.62], [0.0, 0.0, 15.22], [-8.0, -1.13, 15.22], [-8.0, -2.26, 16.82], [-3.2, -7.92, 16.82], [0.0, 0.0, 18.42], [-8.0, -1.13, 18.42], [-8.0, -2.26, 20.02], [-3.2, -7.92, 20.02], [0.0, 0.0, 21.62], [-8.0, -1.13, 21.62], [-8.0, -2.26, 23.23], [-3.2, -7.93, 23.23], [-0.0, -0.01, 24.85], [-8.01, -1.14, 24.84], [-8.02, -2.28, 26.46], [-3.21, -7.95, 26.47], [-9.44, -4.45, 28.26], [-7.99, -1.17, 28.15], [-4.75, -3.29, 48.9], [-2.35, -4.05, 48.1], [-4.75, -3.29, 47.39], [-2.36, -4.03, 45.52], [-6.35, -0.27, 44.76], [-2.35, -4.04, 44.02], [-6.35, -0.27, 42.17], [-2.34, -4.04, 41.42], [-6.35, -0.27, 40.66], [-2.35, -4.04, 38.81], [-6.35, -0.27, 38.06], [-2.35, -4.04, 37.3], [-6.35, -0.27, 35.45], [-2.35, -4.06, 34.73], [-6.36, -0.26, 33.97], [-2.35, -4.1, 32.02], [-6.33, -0.28, 31.45], [-2.32, -4.07, 30.53], [-3.15, 1.23, 48.9], [-0.75, 0.48, 48.1], [-3.15, 1.23, 47.39], [-0.76, 0.49, 45.52], [-7.95, -4.79, 44.76], [-0.74, 0.49, 44.02], [-7.95, -4.8, 42.17], [-0.74, 0.49, 41.42], [-7.95, -4.8, 40.66], [-0.75, 0.49, 38.81], [-7.95, -4.79, 38.06], [-0.74, 0.49, 37.3], [-7.95, -4.8, 35.45], [-0.76, 0.5, 34.51], [-7.96, -4.79, 33.97], [-0.81, 0.47, 32.0], [-7.99, -4.77, 31.45], [-2.91, -8.26, 29.35], [-7.95, -4.8, 48.9], [-5.55, -5.56, 48.1], [-7.95, -4.8, 47.39], [-5.56, -5.54, 45.52], [-3.15, -6.3, 44.76], [-5.55, -5.55, 44.02], [-3.15, -6.3, 42.17], [-5.55, -5.55, 41.42], [-3.15, -6.3, 40.66], [-5.55, -5.55, 38.81], [-3.15, -6.3, 38.06], [-5.55, -5.55, 37.3], [-3.15, -6.3, 35.45], [-5.54, -5.55, 34.49], [-3.09, -6.28, 33.96], [-5.58, -5.48, 31.99], [-3.19, -6.44, 31.25], [-4.95, -6.51, 29.36], [-3.15, -6.31, 48.9], [-7.15, -2.54, 48.1], [-3.15, -6.31, 47.39], [-7.16, -2.52, 45.52], [-4.75, -3.28, 44.76], [-7.15, -2.53, 44.02], [-4.75, -3.29, 42.17], [-7.15, -2.53, 41.42], [-4.75, -3.29, 40.66], [-7.15, -2.53, 38.81], [-4.75, -3.29, 38.06], [-7.15, -2.53, 37.3], [-4.75, -3.29, 35.45], [-7.14, -2.54, 34.72], [-4.7, -3.25, 33.97], [-7.13, -2.53, 32.16], [-4.72, -3.32, 31.49], [-6.99, -2.57, 30.68], [-6.35, -0.28, 48.9], [-3.95, -1.03, 48.1], [-6.35, -0.28, 47.39], [-3.96, -1.02, 45.52], [-1.55, -1.77, 44.76], [-3.95, -1.02, 44.02], [-1.55, -1.78, 42.17], [-3.95, -1.02, 41.42], [-1.54, -1.78, 40.66], [-3.95, -1.02, 38.81], [-1.54, -1.78, 38.06], [-3.95, -1.02, 37.3], [-1.55, -1.78, 35.45], [-3.94, -1.01, 34.73], [-1.56, -1.83, 33.97], [-3.93, -0.98, 32.16], [-1.54, -1.75, 31.46], [-3.9, -0.98, 30.68], [-1.55, -1.78, 48.9], [-5.55, 1.99, 48.1], [-1.55, -1.78, 47.39], [-5.56, 2.0, 45.52], [-3.15, 1.24, 44.76], [-5.55, 2.0, 44.02], [-3.15, 1.24, 42.17], [-5.55, 2.0, 41.42], [-3.15, 1.24, 40.66], [-5.55, 2.0, 38.81], [-3.15, 1.24, 38.06], [-5.55, 2.0, 37.3], [-3.15, 1.24, 35.45], [-5.55, 2.01, 34.73], [-3.22, 1.23, 33.97], [-5.57, 1.98, 32.14], [-3.09, 1.35, 31.42], [-5.58, 2.0, 30.65]], "largest_force_eV_per_A": 0.053}, "notes_on_the_results": {"warnings": ["The slab of SrO₂ carries a field, by which its levels are put 0.16 eV higher at the interface than in its middle. The values are less sure for that.", "The joined cell has next to no gap in r²SCAN, so the offsets depend on how the states there are filled.", "The joined cell has rearranged, moving an atom of O in SrO₂ by 1.7 Å, and another search could end elsewhere.", "The crystals have begun to react or mix, and the values include that. These atoms have lost at least half of their shortest bonds to their own crystal, and are bonded to the other: 1 O of SrO₂ (from O to B) and 1 O of SrO₂ (from O to P)."]}, "run_times": ["structure search with the learned potential PET-MAD and D3 (248 atoms): 734 s on 16 vCPUs (AMD EPYC).", "r²SCAN+rVV10 potentials and edges of a bulk crystal in our DFT code, 2 runs (2 to 3 atoms): 6 to 7 s each on 16 vCPUs (Intel Xeon).", "HSE06 band edges of a bulk crystal in our DFT code, 2 runs (2 to 3 atoms): 7 to 8 s each on 16 vCPUs (Intel Xeon).", "r²SCAN+rVV10 relaxation of a slab in our DFT code, 3 runs (108 to 248 atoms): 59 to 618 s each on 16 vCPUs (AMD EPYC).", "r²SCAN+rVV10 single point of a slab in our DFT code, 3 runs (108 to 248 atoms): 50 to 387 s each on 16 vCPUs (AMD EPYC)."]}